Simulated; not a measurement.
{"formula": "Cs2SnNb6Cl18", "space_group": "R-3", "property": "Bader charges", "method": {"name": "r²SCAN+rVV10, with Bader's analysis of the density", "program": "our DFT code", "known_error": "In our tests on over 100 crystals, our DFT code's and VASP's mean charges of an element differed by 0.01 e in the median, and by about 0.3 e at most, in perchlorates, where our DFT code's match a calculation with all the electrons."}, "notes": ["Sites are numbered by element in the order of the structure's list, and are given only where an element's atoms differ by 0.05 e or more.", "A Bader charge is not an oxidation state: in a salt it's usually smaller, and in an alloy it also counts how the atoms share the space.", "Our own script averages the atoms' charges, and gives any maximum of the density on a bond between two like atoms of a non-metal or metalloid to those atoms.", "The values leave out spin–orbit coupling.", "The remaining notes are on the crystal's structure and ground state.", "The gap of a halide in r²SCAN+rVV10 is typically 25 to 35% too narrow, by our tests."], "values": {"mean_charges_e": {"Cs": 0.88, "Sn": 1.39, "Nb": 1.39, "Cl": -0.64}, "charges_of_unlike_sites_e": {"Cl1": -0.69, "Cl2": -0.63, "Cl3": -0.6}, "mean_basin_volumes_Å3": {"Cs": 34.9, "Sn": 22.0, "Nb": 13.8, "Cl": 27.4}}, "structure": {"cell": {"a": 9.415, "c": 26.089}, "sites": [["Cs", "6c", 0, 0, 0.2771], ["Sn", "3a", 0, 0, 0], ["Nb", "18f", 0.0363, 0.1946, 0.5455], ["Cl", "18f", 0.0286, 0.2578, 0.9371], ["Cl", "18f", 0.0425, 0.2301, 0.3921], ["Cl", "18f", 0.0599, 0.2515, 0.1661]], "relaxed_in": "r²SCAN+rVV10", "starting_structure": "a guess, made by putting other elements into another crystal's structure, and relaxing or resizing it with learned potentials"}, "ground_state": {"method": "r²SCAN+rVV10", "program": "our DFT code", "energy_above_hull_meV_per_atom": 0, "magnetic_order": "none"}, "run_times": {"this_property": ["Our DFT code, r²SCAN+rVV10 single point with Bader charges (27 atoms, 4×4×4 k-mesh): 26 s on 16 vCPUs (Intel Xeon)."]}}